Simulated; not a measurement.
{"material": "Pca2₁ Bi₂WO₆(010) on P2/c Lu₂WO₆(100)", "family": "junctions of semiconductors and insulators", "design": {"substrate": "Lu2WO6", "film": "Bi2WO6", "fit": 1}, "method": "Our DFT code. r²SCAN+rVV10 with PAW at 480 eV and a dipole correction, on two stoichiometric slabs that meet at one interface, in vacuum. A metal's slab is about 12 Å thick, and another's about 18 to 22 Å, or less in the densest crystals. The learned potential PET-MAD, with D3, thins the strained film, relaxes each slab's far face, and searches the placings of a few stored endings. It moves a magnetic metal, and some other magnets, only as a whole, and those thin as a usual metal does. For up to three pairs of endings, DFT then relaxes up to 6 Å on each side of the interface, with the rest of the film rigid, and the same atoms of each slab alone. The values are those of the pair with the highest work of separation less the cost of its two cuts, which is the potential's less what the bare slabs gain in DFT. Band edges are the unstrained bulk crystals' in HSE06, plus spin–orbit shifts from r²SCAN in VASP where an element is as heavy as Cu (in a magnet, only with Se, Br, Te or I). They are lined up by the atoms' potentials in each slab's middle, and followed to the interface along any field there. Where a metal's carriers enter r²SCAN's own bands, they are read just behind the relaxed atoms. The crystals were relaxed once beforehand in VASP's r²SCAN+rVV10, and PET-MAD ranked their faces.", "check_against_measurements": {"summary": "The valence offsets were compared with published measurements on 103 pairs, whatever face was measured, and the conduction offsets on 40, many of them derived from measured gaps. They were 0.91 and 0.93 eV off (root mean square). Half of the valence offsets were within 0.38 eV, but 19 missed by over 1 eV, and the worst by 3.9 eV. Sorted afterwards, those with a face that is said to be made neutral by a partly filled plane, or with a warning of a field, did no better than predicting no change, and those with a gap of over 6 eV were about 1.2 eV off. The work and the dipole are unchecked. About a fifth of the library was added after this comparison: most of its magnets, ordered alloys and semimetals, every crystal of over 24 atoms, and those with Pr, Nd or a noble gas.", "properties": {"valence offset": {"bar": "missed, with a mean error in a change of 0.92 eV, against a bar of 0.35 and 1.76 for predicting no change", "least_change_taken_as_resolved": "0.95 eV"}, "conduction offset": {"bar": "missed, with a mean error in a change of 0.70 eV, against a bar of 0.35 and 1.42 for predicting no change", "least_change_taken_as_resolved": "0.95 eV"}}}, "known_limit": "Where our DFT code holds a lanthanide's 4f shell in the core, it uses pslibrary's PAW files with an added f projector. That projector was set by agreement with VASP, so a repeat in VASP isn't wholly independent.", "no_result": "The band edges of bulk Bi₂WO₆ couldn't be calculated, so no DFT was run on the interface. The electrons did not reach self-consistency.", "run_times": ["r²SCAN+rVV10 potentials and edges of a bulk crystal in our DFT code (36 atoms): 31 s on 16 vCPUs (AMD EPYC).", "HSE06 band edges of a bulk crystal in our DFT code (36 atoms): 98 s on 60 vCPUs (AMD EPYC).", "r²SCAN+rVV10 potentials and edges of a bulk crystal in our DFT code (36 atoms): 12 s on 16 vCPUs (AMD EPYC).", "HSE06 band edges of a bulk crystal in our DFT code (36 atoms): 23 s on 60 vCPUs (AMD EPYC).", "structure search with the learned potential PET-MAD and D3 (252 atoms): 1,284 s on 16 vCPUs (AMD EPYC)."]}